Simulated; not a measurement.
{"series": "Core-level shifts of Li in wurtzite BeO", "what_changes": "its site, its partner and the charge", "about": "These values are gathered from the members' own records, and the series may have further members that aren't given here. A pair of members is compared in the methods that have both. The methods disagree on it if two put it in opposite orders, each by more than any stated margin, and it's otherwise too close to tell if one is within that margin. Signs are counted likewise. A percentage is null where the mean size is within the margin. Agreement between methods doesn't show that they're right.", "quantities": [{"quantity": "its Li 1s shift, against the line of Li_Be(-1) in the same crystal, in eV", "methods_and_checks": ["Each is a ΔSCF shift in VASP, with a whole core hole, on r²SCAN's structure in a cell of 224 sites, and is positive for a higher binding energy. A small v is a vacancy. This method missed its lab check: r²SCAN's shifts of hosts' atoms were a mean 56% off those measured for the same bonds at surfaces, at interfaces and in films, mostly too large at charged defects and too small at neutral ones, and its shifts of guests were 89% off. That of Si–H in silicon had the wrong sign, and no metal's line was checked."], "members": [{"member": "B_Be–Li_Be(0)", "note": "The Li has 4 O at 1.80 to 1.86 Å.", "r²SCAN": 0.79, "HSE06": 0.8, "PBEsol": 0.78}, {"member": "F_O–Li_Be(0)", "note": "The Li has 3 O at 1.79 to 1.80 Å and 1 F at 1.85 Å.", "r²SCAN": 1.34, "HSE06": 1.36, "PBEsol": 1.31}, {"member": "Li_Be–H_i(0)", "note": "The Li has 1 H at 1.68 Å, 4 O at 1.73 to 1.87 Å and 3 Be at 2.16 to 2.19 Å.", "r²SCAN": 1.29, "HSE06": 1.26, "PBEsol": 1.25}, {"member": "Li_Be–v_O(+1)", "note": "The Li has 3 O at 1.77 to 1.80 Å.", "r²SCAN": 2.41, "HSE06": 2.47, "PBEsol": 2.37}, {"member": "Li_Be–v_O(-1)", "note": "The Li has 3 O at 1.83 to 1.85 Å.", "r²SCAN": -0.04, "HSE06": -0.03, "PBEsol": -0.03}], "agreement": {"margin": 0.1, "all methods": {"on_each_member's_sign": {"agree": 4, "disagree": 0, "too_close_to_tell": 1}, "on_each_pair's_order": {"agree": 9, "disagree": 0, "too_close_to_tell": 1}}, "HSE06 against r²SCAN": {"on_each_member's_sign": {"agree": 4, "disagree": 0, "too_close_to_tell": 1}, "on_each_pair's_order": {"agree": 9, "disagree": 0, "too_close_to_tell": 1}, "mean_difference": 0.014, "mean_absolute_difference_as_percent_of_the_mean_size": 2.2, "mean_absolute_difference_in_changes_between_members_as_percent_of_their_mean_size": 3.5}, "PBEsol against r²SCAN": {"on_each_member's_sign": {"agree": 4, "disagree": 0, "too_close_to_tell": 1}, "on_each_pair's_order": {"agree": 9, "disagree": 0, "too_close_to_tell": 1}, "mean_difference": -0.022, "mean_absolute_difference_as_percent_of_the_mean_size": 2.2, "mean_absolute_difference_in_changes_between_members_as_percent_of_their_mean_size": 2.4}}}]}